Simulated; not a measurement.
{"title": "Ordered monolayers of R–COOH (R = butyl) on bare Ru(10-10)", "method": "Plane-wave PAW DFT in VASP 6.6.1, at 0 K with no vibrations. rev-vdW-DF2 relaxed the structures, and r²SCAN+rVV10, optB88-vdW and BEEF-vdW are single points on those. The three vdW-DFs use VASP's recommended PAW datasets at 500 eV, and r²SCAN+rVV10 harder ones at 600 eV. The single points have real-space projectors, a dipole correction and on a metal a finer mesh of k-points than the relaxations. Smearing is Gaussian, of 0.15 eV on a metal and otherwise 0.03, and energies are extrapolated to none. At each density, rigid molecules with extended chains were packed from random starts, the learned potential PET-MAD-S with D3 relaxed and varied the best of those, and DFT relaxed the lowest few. The free molecule is the lowest of up to four conformers, with its chain extended.", "known_errors": "This kind of calculation missed our marks against measured monolayers, each of which was compared at its measured density, or else at the one with the lowest energy per molecule. For 33 layers the change of work function was off by 0.5 to 0.6 eV (69 to 87%, by the functional), mostly too negative, which is about as poor as guessing one value. Only 8 of those were measured from a clean face, and there rev-vdW-DF2 was off by 0.4 eV (56%). The tilts of 22 were off by 23° (109%), mostly too large. The thicknesses of 13 were off by 18%, and the densities of 18 by 19%, both mostly too small. The energies are unchecked. A second, harder search of 55 random layers found a packing over 0.1 eV lower for 3 of them, by up to 0.3 eV (16%). It moved their changes of work function, which depend strongly on the packing, by about 0.14 eV (12%) on average, and by up to 1.6 eV. Finer k-points moved 16 layers' energies by at most 0.02 eV (0.3% on average). The layer is a perfect crystal with at most three molecules in its cell, on a flat face. So small a cell can space the heads unevenly, which overstates a layer's crowding. A real layer has disordered chains, domains and pinholes, and may rebuild the face, as thiolates do on Cu, Ag and Au by binding adatoms. The search started from the stated form of the head, with acidic protons free to move, so another form may be lower. No barrier to forming the layer, or to its falling apart, was calculated. The energies leave out the entropy that a gas loses on binding, and any solvent, so they don't by themselves say which density forms. ", "face": {"name": "bare Ru(10-10)", "made": "The slab was cut from the bulk crystal, with 8 atomic layers. The lowest 4 are held at the bulk's places. It keeps the lattice constants of r²SCAN+rVV10, and was relaxed again in each layer's own cell.", "caveat": "In r²SCAN+rVV10 this slab is slightly lower with weak magnetic moments, which are probably an artefact of the functional. The values here are with no spin."}, "molecule": {"formula": "C₅H₁₀O₂", "smiles": "OC(=O)CCCC", "R": "butyl"}, "equation": "R–COOH → RCOO* + ½ H₂", "notation": "* marks what is on the face, and a negative energy is downhill from the clean face and the gas. A tilt is from the face's normal, and the thickness runs from the clean face's highest atom to each molecule's highest, both other than H, and is averaged over the cell's molecules. The change of work function is that of the vacuum level over the face, against that under the slab.", "layers": [{"molecules_per_nm²": 4.36, "area_per_molecule_Å²": 22.9, "molecules_in_the_cell": 1, "k_points": "8×10", "energy_of_the_equation_per_molecule_eV": {"rev-vdW-DF2": -2.08, "r²SCAN+rVV10": -2.22, "optB88-vdW": -2.29, "BEEF-vdW": -1.77}, "energy_per_area_in_rev-vdW-DF2_eV_per_nm²": -9.1, "change_of_work_function_eV": {"rev-vdW-DF2": -1.47, "r²SCAN+rVV10": -1.44, "optB88-vdW": -1.42, "BEEF-vdW": -1.26}, "work_function_of_the_clean_slab_eV": {"rev-vdW-DF2": 5.1, "r²SCAN+rVV10": 4.85, "optB88-vdW": 5.05, "BEEF-vdW": 4.97}, "tilt_of_each_tail_degrees": [47], "thickness_Å": 6.6, "gauche_bonds_within_the_cell's_tails": 0, "each_molecule's_bonds_to_the_face_Å": ["O–Ru 2.06, O–Ru 2.07"], "packings_relaxed_with_the_potential": 77, "DFT's_other_packings_above_it_eV_per_molecule": [0.0, 0.0]}, {"molecules_per_nm²": 3.49, "area_per_molecule_Å²": 28.7, "molecules_in_the_cell": 2, "k_points": "5×7", "energy_of_the_equation_per_molecule_eV": {"rev-vdW-DF2": -2.04, "r²SCAN+rVV10": -2.2, "optB88-vdW": -2.25, "BEEF-vdW": -1.64}, "energy_per_area_in_rev-vdW-DF2_eV_per_nm²": -7.1, "change_of_work_function_eV": {"rev-vdW-DF2": -1.28, "r²SCAN+rVV10": -1.26, "optB88-vdW": -1.25, "BEEF-vdW": -1.11}, "work_function_of_the_clean_slab_eV": {"rev-vdW-DF2": 5.08, "r²SCAN+rVV10": 4.83, "optB88-vdW": 5.04, "BEEF-vdW": 4.95}, "tilt_of_each_tail_degrees": [99, 44], "thickness_Å": 5.4, "gauche_bonds_within_the_cell's_tails": 0, "each_molecule's_bonds_to_the_face_Å": ["O–Ru 2.05, O–Ru 2.08", "O–Ru 2.04, O–Ru 2.10"], "packings_relaxed_with_the_potential": 80, "DFT's_other_packings_above_it_eV_per_molecule": [0.08, 0.2]}], "between_the_densities": {"molecules_per_nm²_with_the_lowest_energy_per_molecule": {"rev-vdW-DF2": 4.36, "r²SCAN+rVV10": 4.36, "optB88-vdW": 4.36, "BEEF-vdW": 4.36}, "one_density_is_within_0.05_eV_of_the_lowest_in_every_method": true, "energy_of_each_added_molecule_eV": {"from 3.49 to 4.36 per nm²": {"rev-vdW-DF2": -2.2, "r²SCAN+rVV10": -2.3, "optB88-vdW": -2.5, "BEEF-vdW": -2.3}}, "note": "An added molecule's energy is a small difference between two layers, which magnifies their errors several times."}, "structure_of_one_layer": {"molecules_per_nm²": 4.36, "cell_Å": [[5.394, 0.0, 0.0], [0.0, 4.252, 0.0], [0.0, 0.0, 36.0]], "atoms_Å": ["Ru 0.00 1.06 1.00 held", "Ru 1.35 3.19 1.78 held", "Ru 1.35 1.06 3.34 held", "Ru 2.70 3.19 4.11 held", "Ru 2.70 1.06 5.73", "Ru 4.05 3.20 6.50", "Ru 4.05 1.08 8.02", "Ru -0.01 3.17 8.78", "Ru 2.70 1.06 1.00 held", "Ru 4.05 3.19 1.78 held", "Ru 4.05 1.06 3.34 held", "Ru 0.00 3.19 4.11 held", "Ru 0.00 1.06 5.73", "Ru 1.35 3.20 6.49", "Ru 1.35 1.08 8.02", "Ru 2.71 3.17 8.79", "O 2.92 3.44 10.83", "C 4.06 3.60 11.39", "O 5.18 3.44 10.81", "C 4.06 4.04 12.84", "C 5.42 4.52 13.35", "C 5.38 4.97 14.81", "C 6.74 5.44 15.32", "H 3.70 3.18 13.45", "H 3.29 4.82 12.94", "H 6.17 3.71 13.22", "H 5.77 5.35 12.70", "H 4.63 5.78 14.92", "H 5.01 4.14 15.44", "H 6.68 5.80 16.36", "H 7.48 4.63 15.28", "H 7.11 6.28 14.70"]}, "run_times": ["rev-vdW-DF2 relaxation of a molecule in VASP, with the learned potential PET-MAD-S choosing the steps, 2 runs (17 atoms): 191 to 204 s each on 32 vCPUs (AMD EPYC).", "single points of a molecule in VASP, in rev-vdW-DF2, optB88-vdW, BEEF-vdW (17 atoms): 233 s on 32 vCPUs (AMD EPYC).", "single points of a molecule in VASP, in r²SCAN+rVV10 (17 atoms): 247 s on 32 vCPUs (Intel Xeon).", "rev-vdW-DF2 relaxation of a molecule in VASP, with the learned potential PET-MAD-S choosing the steps (2 atoms): 160 s on 8 vCPUs (AMD EPYC).", "single points of a molecule in VASP, in rev-vdW-DF2, optB88-vdW, BEEF-vdW (2 atoms): 206 s on 8 vCPUs (AMD EPYC).", "single points of a molecule in VASP, in r²SCAN+rVV10 (2 atoms): 183 s on 8 vCPUs (AMD EPYC).", "search over packings with the learned potential PET-MAD-S and D3 (32 atoms): 177 s on 16 vCPUs (Intel Xeon).", "rev-vdW-DF2 relaxation in VASP, with the learned potential PET-MAD-S choosing the steps, 9 runs (16 to 40 atoms): 628 to 3,279 s each on 16 vCPUs (AMD EPYC, Intel Xeon).", "single points in VASP, in rev-vdW-DF2, optB88-vdW, BEEF-vdW, 6 runs (16 to 40 atoms): 1,884 to 9,264 s each on 16 vCPUs (AMD EPYC, Intel Xeon).", "single points in VASP, in r²SCAN+rVV10, 4 runs (16 to 72 atoms): 2,303 to 9,616 s each on 32 vCPUs (AMD EPYC, Intel Xeon).", "single points in VASP, in rev-vdW-DF2, with spin (32 atoms): 828 s on 16 vCPUs (AMD EPYC).", "search over packings with the learned potential PET-MAD-S and D3 (72 atoms): 434 s on 32 vCPUs (Intel Xeon).", "rev-vdW-DF2 relaxation in VASP, with the learned potential PET-MAD-S choosing the steps, 3 runs (72 atoms): 2,297 to 3,123 s each on 32 vCPUs (AMD EPYC).", "single points in VASP, in rev-vdW-DF2, optB88-vdW, BEEF-vdW, 2 runs (72 atoms): 6,154 to 8,091 s each on 32 vCPUs (Intel Xeon).", "single points in VASP, in rev-vdW-DF2, with spin (72 atoms): 1,997 s on 32 vCPUs (AMD EPYC)."]}